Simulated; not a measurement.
{"material": "Fd-3m Si(110) on P4₂/mnm MgF₂(110)", "family": "junctions of semiconductors and insulators", "design": {"substrate": "MgF2", "film": "Si", "fit": 1}, "method": "One abrupt interface between two stoichiometric slabs in vacuum, at 0 K, with the film strained to the substrate. Each crystal was relaxed beforehand in r²SCAN+rVV10 in VASP. The learned potential PET-MAD ranked its faces and endings, and with D3 chose the arrangement, and but for a ferromagnet set the film's thinning and inner displacements and each slab's far face, which DFT holds as they are. r²SCAN+rVV10 in our DFT code (PAW, 480 eV, dipole correction) relaxed up to 6 Å on each side of the interface, and the same atoms of each slab alone, for up to three pairs of endings. The values are those of the pair with the highest work of separation less what its two cuts cost in the potential. Band edges are those of the unstrained bulk crystals in HSE06, plus any spin–orbit shift from r²SCAN in VASP, lined up by the atoms' potentials in each slab's middle, and followed to the interface along any field there.", "check_against_measurements": {"summary": "The valence offsets were compared with published measurements on 103 pairs, whatever face was measured, and the conduction offsets on 40, many of them derived from measured gaps. They were 0.91 and 0.93 eV off (root mean square). Half of the valence offsets were within 0.38 eV, but 19 missed by over 1 eV, and the worst by 3.9 eV. Sorted afterwards, those with a face that is said to be made neutral by a partly filled plane, or with a warning of a field, did no better than predicting no change, and those with a gap of over 6 eV were about 1.2 eV off. The work and the dipole are unchecked. About a fifth of the library was added after this comparison: most of its magnets, ordered alloys and semimetals, every crystal of over 24 atoms, and those with Pr, Nd or a noble gas.", "properties": {"valence offset": {"bar": "missed, with a mean error in a change of 0.92 eV, against a bar of 0.35 and 1.76 for predicting no change", "least_change_taken_as_resolved": "0.95 eV"}, "conduction offset": {"bar": "missed, with a mean error in a change of 0.70 eV, against a bar of 0.35 and 1.42 for predicting no change", "least_change_taken_as_resolved": "0.95 eV"}}}, "known_limit": "Our DFT code often warns that a k-mesh, which is shifted off Γ, lacks the crystal's symmetry. For 107 bulk crystals with that warning, the HSE06 gaps were within 0.1 eV of VASP's. Its effect on the slabs is untested. A slab of diamond, Si, Ge or a Si–Ge alloy has its far face, away from the interface, capped with hydrogen, which the counts of atoms include.", "warnings": ["Nothing tests whether the two crystals would react, or whether this interface could be grown. Other faces, endings or oxygen contents can give very different values."], "caution": "Some of these results are doubtful; see the notes after them.", "substrate": {"formula": "MgF2", "space_group": "P4_2/mnm", "lattice_lengths_A": [4.586, 4.586, 3.027], "face": "(110)", "cells_in_the_ending": 1, "outer_planes_before_relaxing": "F, Mg₂F₂ at 1.3 Å, F at 2.6 Å", "hse06_gap_eV": 9.63, "spin_orbit_coupling_included": false, "bare_ionisation_energy_eV": 11.41, "bare_electron_affinity_eV": 1.77}, "film": {"formula": "Si", "space_group": "Fd-3m", "lattice_lengths_A": [5.431, 5.431, 5.431], "face": "(110)", "cells_in_the_ending": 1, "outer_planes_before_relaxing": "Si₂, Si₂ at 1.9 Å", "hse06_gap_eV": 1.12, "spin_orbit_coupling_included": false, "bare_ionisation_energy_eV": 5.46, "bare_electron_affinity_eV": 4.35}, "fit": "3 cells of Si(110) on 3 of MgF₂(110), with [1-1-2] along [1-10], in 58.9 Å² and 186 atoms; the film is strained by −2.5% and −3.5% in the plane and +2.0% along its normal", "values": {"valence_offset_eV": 6.45, "conduction_offset_eV": -2.07, "work_of_separation_J_per_m2": 0.75, "shortest_distance_across_A": 1.81, "interface_dipole_eV": 0.5, "alignment": "straddling (type I), with the lower conduction edge in Si and the higher valence edge in Si"}, "standard_errors": {}, "definitions": {"valence_offset_eV": "The film's valence edge less the substrate's.", "conduction_offset_eV": "The film's conduction edge less the substrate's.", "work_of_separation_J_per_m2": "The energy to part the interface into two relaxed slabs, with the film still strained.", "shortest_distance_across_A": "The shortest distance between an atom of the substrate and one of the film.", "interface_dipole_eV": "How far joining raises the film's levels against the substrate's, from where a common vacuum level puts them."}, "search": ["the learned potential PET-MAD, with D3's dispersion, relaxed 32 placings, and has a work of separation of 0.82 J/m² for this one", "MgF₂ ends, before relaxing and in one cell of its face, in F, Mg₂F₂ at 1.3 Å, F at 2.6 Å", "Si ends, before relaxing and in one cell of its face, in Si₂, Si₂ at 1.9 Å"], "other_endings": [], "bonding": "shortest distance across 1.81 Å (Si–F, the film's atom first); contacts within 1.17 times their covalent radii and 0.7 Å of both atoms' shortest: Si–F 3.4 per nm² at 1.81–1.82 Å, Si–Mg 5.1 per nm² at 2.79–2.89 Å", "structure": {"cell_A": [[0.0, 6.486, 0.0], [-9.08, 0.0, 0.0], [0.0, 0.0, 57.6]], "symbols": "F Mg Mg F F F F Mg Mg F F F F Mg Mg F F F F Mg Mg F F F F Mg Mg F F F F Mg Mg F F F F Mg Mg F F F F Mg Mg F F F F Mg Mg F F F F Mg Mg F F F F Mg Mg F F F F Mg Mg F F F F Mg Mg F F F F Mg Mg F F F F Mg Mg F F F F Mg Mg F F F F Mg Mg F F F F Mg Mg F F F Si Si Si Si Si Si Si Si Si Si Si Si Si Si Si Si Si Si Si Si Si Si Si Si H H Si Si Si Si Si Si Si Si Si Si Si Si Si Si Si Si Si Si Si Si Si Si Si Si H H Si Si Si Si Si Si Si Si Si Si Si Si Si Si Si Si Si Si Si Si Si Si Si Si H H", "substrate_atoms": 108, "positions_from_the_learned_potential_A": [[-6.06, 0.01, 7.21], [-6.05, 3.24, 8.61], [-4.54, 0.0, 8.36], [-4.54, 2.02, 8.41], [-4.54, 4.47, 8.39], [-6.06, 6.48, 9.76], [-6.05, 3.25, 10.52], [-6.05, 0.0, 11.74], [-4.54, 3.24, 11.82], [-4.54, 5.2, 11.77], [-4.54, 1.29, 11.77], [-6.05, 3.24, 13.07], [-6.05, 0.0, 13.75], [-6.05, 3.24, 15.03], [-4.54, 0.0, 15.03], [-4.54, 1.96, 15.03], [-4.54, 4.52, 15.03], [-6.05, 0.0, 16.31], [-6.05, 3.24, 16.99], [-6.05, 0.0, 18.27], [-4.54, 3.24, 18.27], [-4.54, 5.21, 18.27], [-4.54, 1.28, 18.27], [-6.05, 3.24, 19.55], [-6.05, 0.0, 20.24], [-6.05, 3.24, 21.49], [-4.54, 6.48, 21.5], [-4.54, 1.96, 21.54], [-4.53, 4.52, 21.53], [-6.05, 6.48, 22.8], [-6.06, 3.25, 23.45], [-6.05, 6.48, 24.74], [-4.61, 3.21, 24.76], [-4.55, 5.18, 24.75], [-4.55, 1.24, 24.83], [-6.05, 3.24, 26.02], [-3.03, 0.01, 7.21], [-3.02, 3.24, 8.61], [-1.52, 0.0, 8.36], [-1.51, 2.02, 8.41], [-1.51, 4.47, 8.39], [-3.03, 6.48, 9.76], [-3.03, 3.25, 10.52], [-3.03, 0.0, 11.74], [-1.51, 3.24, 11.82], [-1.51, 5.2, 11.77], [-1.51, 1.29, 11.77], [-3.03, 3.24, 13.07], [-3.03, 0.0, 13.75], [-3.03, 3.24, 15.03], [-1.51, 0.0, 15.03], [-1.51, 1.96, 15.03], [-1.51, 4.52, 15.03], [-3.03, 0.0, 16.31], [-3.03, 3.24, 16.99], [-3.03, 0.0, 18.27], [-1.51, 3.24, 18.27], [-1.51, 5.21, 18.27], [-1.51, 1.28, 18.27], [-3.03, 3.24, 19.55], [-3.03, 0.0, 20.24], [-3.04, 3.24, 21.5], [-1.51, 0.0, 21.52], [-1.51, 1.97, 21.59], [-1.51, 4.52, 21.58], [-3.03, 6.48, 22.83], [-3.08, 3.24, 23.52], [-3.03, 6.46, 24.81], [-1.51, 3.25, 24.63], [-1.5, 5.18, 24.78], [-1.53, 1.31, 24.77], [-3.04, 3.01, 26.15], [-0.0, 0.01, 7.21], [-9.08, 3.24, 8.61], [-7.57, 0.0, 8.36], [-7.56, 2.02, 8.41], [-7.56, 4.47, 8.39], [-0.0, 6.48, 9.76], [-0.0, 3.25, 10.52], [-9.08, 0.0, 11.74], [-7.57, 3.24, 11.82], [-7.57, 5.2, 11.77], [-7.57, 1.29, 11.77], [0.0, 3.24, 13.07], [0.0, 0.0, 13.75], [0.0, 3.24, 15.03], [-7.57, 0.0, 15.03], [-7.57, 1.96, 15.03], [-7.57, 4.52, 15.03], [0.0, 0.0, 16.31], [0.0, 3.24, 16.99], [0.0, 0.0, 18.27], [-7.57, 3.24, 18.27], [-7.57, 5.21, 18.27], [-7.57, 1.28, 18.27], [0.0, 3.24, 19.55], [0.0, 0.0, 20.24], [-9.07, 3.24, 21.5], [-7.57, 0.0, 21.5], [-7.57, 1.96, 21.54], [-7.57, 4.53, 21.54], [-9.08, 6.49, 22.83], [-9.02, 3.25, 23.53], [-9.08, 0.03, 24.82], [-7.49, 3.28, 24.77], [-7.56, 5.24, 24.84], [-7.55, 1.31, 24.75], [-9.07, 3.49, 26.15], [-0.37, 0.02, 49.21], [-2.67, 6.49, 49.22], [-0.36, 3.27, 47.26], [-8.72, 1.07, 47.26], [-0.37, 0.02, 45.31], [-2.67, 6.48, 45.31], [-0.37, 3.26, 43.36], [-8.72, 1.07, 43.36], [-0.37, 0.02, 41.4], [-2.67, 6.48, 41.4], [-0.37, 3.26, 39.45], [-8.72, 1.07, 39.44], [-0.37, 0.02, 37.49], [-2.67, 6.48, 37.49], [-0.37, 3.26, 35.53], [-8.72, 1.07, 35.53], [-0.37, 0.02, 33.57], [-2.67, 6.48, 33.57], [-0.36, 3.24, 31.6], [-8.7, 1.05, 31.62], [-0.37, 6.47, 29.68], [-2.67, 0.03, 29.68], [-0.39, 2.98, 27.82], [-8.92, 0.74, 27.55], [-8.91, 0.77, 50.39], [-3.21, 5.74, 50.39], [-3.4, 2.19, 49.21], [-5.7, 2.16, 49.22], [-3.39, 5.43, 47.26], [-2.67, 3.23, 47.26], [-3.4, 2.18, 45.31], [-5.69, 2.16, 45.31], [-3.4, 5.43, 43.36], [-2.67, 3.24, 43.36], [-3.4, 2.18, 41.4], [-5.7, 2.15, 41.4], [-3.4, 5.43, 39.45], [-2.67, 3.24, 39.44], [-3.4, 2.18, 37.49], [-5.7, 2.15, 37.49], [-3.4, 5.43, 35.53], [-2.67, 3.24, 35.53], [-3.4, 2.18, 33.57], [-5.7, 2.15, 33.57], [-3.41, 5.44, 31.62], [-2.68, 3.25, 31.61], [-3.42, 2.23, 29.62], [-5.72, 2.16, 29.67], [-3.19, 5.76, 27.55], [-2.65, 3.53, 27.81], [-2.86, 2.93, 50.39], [-6.24, 1.42, 50.39], [-6.42, 4.35, 49.21], [-8.72, 4.32, 49.22], [-6.42, 1.11, 47.26], [-5.7, 5.4, 47.26], [-6.42, 4.35, 45.31], [-8.72, 4.32, 45.31], [-6.42, 1.1, 43.36], [-5.7, 5.4, 43.36], [-6.42, 4.35, 41.4], [-8.72, 4.32, 41.4], [-6.42, 1.1, 39.45], [-5.7, 5.4, 39.44], [-6.42, 4.35, 37.49], [-8.72, 4.32, 37.49], [-6.42, 1.1, 35.53], [-5.7, 5.4, 35.53], [-6.42, 4.35, 33.57], [-8.72, 4.32, 33.57], [-6.41, 1.1, 31.63], [-5.71, 5.4, 31.63], [-6.4, 4.35, 29.66], [-8.7, 4.28, 29.63], [-6.68, 0.94, 27.97], [-5.45, 5.57, 27.95], [-5.89, 5.09, 50.39], [-0.18, 3.58, 50.39]], "relaxed_positions_A": [[-6.06, 0.01, 7.21], [-6.05, 3.24, 8.61], [-4.54, 0.0, 8.36], [-4.54, 2.02, 8.41], [-4.54, 4.47, 8.39], [-6.06, 6.48, 9.76], [-6.05, 3.25, 10.52], [-6.05, 0.0, 11.74], [-4.54, 3.24, 11.82], [-4.54, 5.2, 11.77], [-4.54, 1.29, 11.77], [-6.05, 3.24, 13.07], [-6.05, 0.0, 13.75], [-6.05, 3.24, 15.03], [-4.54, 0.0, 15.03], [-4.54, 1.96, 15.03], [-4.54, 4.52, 15.03], [-6.05, 0.0, 16.31], [-6.05, 3.24, 16.99], [-6.05, 0.0, 18.27], [-4.54, 3.24, 18.27], [-4.54, 5.21, 18.27], [-4.54, 1.28, 18.27], [-6.05, 3.24, 19.55], [-6.05, 0.0, 20.24], [-6.05, 3.23, 21.51], [-4.54, 6.47, 21.53], [-4.54, 1.94, 21.51], [-4.53, 4.5, 21.52], [-6.05, 6.45, 22.8], [-6.05, 3.19, 23.46], [-6.05, 6.35, 24.78], [-4.6, 3.12, 24.79], [-4.5, 5.07, 24.65], [-4.54, 1.16, 24.78], [-6.05, 2.97, 26.03], [-3.03, 0.01, 7.21], [-3.02, 3.24, 8.61], [-1.52, 0.0, 8.36], [-1.51, 2.02, 8.41], [-1.51, 4.47, 8.39], [-3.03, 6.48, 9.76], [-3.03, 3.25, 10.52], [-3.03, 0.0, 11.74], [-1.51, 3.24, 11.82], [-1.51, 5.2, 11.77], [-1.51, 1.29, 11.77], [-3.03, 3.24, 13.07], [-3.03, 0.0, 13.75], [-3.03, 3.24, 15.03], [-1.51, 0.0, 15.03], [-1.51, 1.96, 15.03], [-1.51, 4.52, 15.03], [-3.03, 0.0, 16.31], [-3.03, 3.24, 16.99], [-3.03, 0.0, 18.27], [-1.51, 3.24, 18.27], [-1.51, 5.21, 18.27], [-1.51, 1.28, 18.27], [-3.03, 3.24, 19.55], [-3.03, 0.0, 20.24], [-3.03, 3.22, 21.52], [-1.51, -0.02, 21.53], [-1.51, 1.95, 21.54], [-1.51, 4.5, 21.57], [-3.01, 6.47, 22.82], [-3.05, 3.15, 23.52], [-3.02, 6.41, 24.82], [-1.51, 3.2, 24.69], [-1.5, 5.14, 24.74], [-1.51, 1.26, 24.78], [-3.05, 3.04, 26.16], [-0.0, 0.01, 7.21], [-9.08, 3.24, 8.61], [-7.57, 0.0, 8.36], [-7.56, 2.02, 8.41], [-7.56, 4.47, 8.39], [-0.0, 6.48, 9.76], [-0.0, 3.25, 10.52], [-9.08, 0.0, 11.74], [-7.57, 3.24, 11.82], [-7.57, 5.2, 11.77], [-7.57, 1.29, 11.77], [0.0, 3.24, 13.07], [0.0, 0.0, 13.75], [0.0, 3.24, 15.03], [-7.57, 0.0, 15.03], [-7.57, 1.96, 15.03], [-7.57, 4.52, 15.03], [0.0, 0.0, 16.31], [0.0, 3.24, 16.99], [0.0, 0.0, 18.27], [-7.57, 3.24, 18.27], [-7.57, 5.21, 18.27], [-7.57, 1.28, 18.27], [0.0, 3.24, 19.55], [0.0, 0.0, 20.24], [-9.07, 3.22, 21.53], [-7.57, -0.02, 21.53], [-7.57, 1.95, 21.51], [-7.57, 4.51, 21.53], [-9.09, 6.47, 22.82], [-9.05, 3.16, 23.53], [-9.07, -0.04, 24.82], [-7.5, 3.18, 24.79], [-7.59, 5.14, 24.7], [-7.55, 1.21, 24.72], [-9.05, 3.52, 26.14], [-0.38, 0.24, 49.19], [-2.68, 6.7, 49.19], [-0.37, 3.48, 47.24], [-8.73, 1.28, 47.24], [-0.38, 0.23, 45.29], [-2.67, 6.69, 45.29], [-0.38, 3.48, 43.34], [-8.73, 1.29, 43.34], [-0.38, 0.23, 41.38], [-2.67, 6.69, 41.38], [-0.38, 3.48, 39.42], [-8.73, 1.29, 39.42], [-0.38, 0.23, 37.47], [-2.67, 6.69, 37.47], [-0.38, 3.48, 35.51], [-8.73, 1.29, 35.51], [-0.38, 0.23, 33.55], [-2.67, 6.69, 33.55], [-0.37, 3.43, 31.6], [-8.71, 1.24, 31.59], [-0.41, 6.63, 29.69], [-2.7, 0.2, 29.64], [-0.4, 3.07, 27.84], [-8.86, 0.85, 27.55], [-8.92, 0.98, 50.37], [-3.22, 5.95, 50.37], [-3.4, 2.4, 49.19], [-5.7, 2.37, 49.19], [-3.4, 5.64, 47.24], [-2.68, 3.45, 47.24], [-3.4, 2.4, 45.29], [-5.7, 2.37, 45.29], [-3.4, 5.64, 43.34], [-2.67, 3.45, 43.34], [-3.4, 2.4, 41.38], [-5.7, 2.37, 41.38], [-3.4, 5.64, 39.42], [-2.67, 3.45, 39.42], [-3.4, 2.4, 37.47], [-5.7, 2.37, 37.47], [-3.4, 5.64, 35.51], [-2.67, 3.45, 35.51], [-3.4, 2.4, 33.55], [-5.7, 2.37, 33.55], [-3.42, 5.65, 31.59], [-2.68, 3.46, 31.58], [-3.42, 2.4, 29.62], [-5.72, 2.5, 29.66], [-3.29, 5.89, 27.54], [-2.63, 3.69, 27.81], [-2.86, 3.14, 50.37], [-6.24, 1.63, 50.37], [-6.43, 4.56, 49.19], [-8.73, 4.54, 49.19], [-6.42, 1.32, 47.24], [-5.7, 5.61, 47.24], [-6.43, 4.56, 45.29], [-8.73, 4.53, 45.29], [-6.43, 1.32, 43.34], [-5.7, 5.61, 43.34], [-6.43, 4.56, 41.38], [-8.73, 4.53, 41.38], [-6.43, 1.32, 39.42], [-5.7, 5.61, 39.42], [-6.43, 4.56, 37.47], [-8.73, 4.53, 37.47], [-6.43, 1.32, 35.51], [-5.7, 5.61, 35.51], [-6.43, 4.56, 33.55], [-8.73, 4.53, 33.55], [-6.42, 1.34, 31.6], [-5.73, 5.62, 31.57], [-6.44, 4.7, 29.54], [-8.73, 4.44, 29.62], [-6.64, 1.04, 28.16], [-5.62, 5.62, 27.52], [-5.89, 5.3, 50.37], [-0.19, 3.79, 50.37]], "largest_force_eV_per_A": 0.053}, "notes_on_the_results": {"warnings": ["Alone, the slab of Si has states deep in its gap, as a face that isn't fully reconstructed does. Its bare levels, the dipole and the work may therefore be far from a real surface's."]}, "run_times": ["structure search with the learned potential PET-MAD and D3 (186 atoms): 314 s on 16 vCPUs (AMD EPYC).", "r²SCAN+rVV10 potentials and edges of a bulk crystal in our DFT code, 2 runs (2 to 6 atoms): 3 to 5 s each on 16 vCPUs (AMD EPYC, Intel Xeon).", "HSE06 band edges of a bulk crystal in our DFT code, 2 runs (2 to 6 atoms): 5 to 6 s each on 16 vCPUs (Intel Xeon).", "r²SCAN+rVV10 relaxation of a slab in our DFT code, 3 runs (78 to 186 atoms): 60 to 1,747 s each on 16 vCPUs (AMD EPYC, Intel Xeon).", "r²SCAN+rVV10 single point of a slab in our DFT code, 3 runs (78 to 186 atoms): 56 to 190 s each on 16 vCPUs (AMD EPYC)."]}